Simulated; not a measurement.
{"formula": "NaGd2TaO6", "space_group": "P2_1/c", "property": "Bader charges", "method": {"name": "r²SCAN, with Bader's analysis of the density", "program": "our DFT code", "known_error": "In our tests on over 100 crystals, our DFT code's and VASP's mean charges of an element differed by 0.01 e in the median, and by about 0.3 e at most, in perchlorates, where our DFT code's match a calculation with all the electrons."}, "notes": ["A Bader charge is not an oxidation state: in a salt it's usually smaller, and in an alloy it also counts how the atoms share the space.", "Our own script averages the atoms' charges, and gives any maximum of the density on a bond between two like atoms of a non-metal or metalloid to those atoms.", "The values leave out spin–orbit coupling.", "The remaining notes are on the crystal's structure and ground state.", "In a wide-gap oxide of Ti, V, Nb, Ta, Mo or W, the gap in r²SCAN is typically 0 to 15% below the measured edge of absorption, by our tests.", "r²SCAN can choose the wrong magnetic order, or give one to a crystal that really has none."], "values": {"mean_charges_e": {"Na": 0.87, "Gd": 2.17, "Ta": 2.98, "O": -1.36}, "mean_basin_volumes_Å3": {"Na": 7.4, "Gd": 14.7, "Ta": 8.8, "O": 14.0}}, "structure": {"cell": {"a": 5.495, "b": 5.832, "c": 9.63, "beta": 122.87}, "sites": [["Na", "2a", 0, 0, 0], ["Gd", "4e", 0.2148, 0.0642, 0.74], ["Ta", "2d", 0.5, 0, 0.5], ["O", "4e", 0.1522, 0.1758, 0.4451], ["O", "4e", 0.2463, 0.7214, 0.4117], ["O", "4e", 0.4169, 0.0729, 0.276]], "relaxed_in": "r²SCAN", "starting_structure": "a guess, made by putting other elements into another crystal's structure, and relaxing or resizing it with learned potentials"}, "ground_state": {"method": "r²SCAN", "program": "our DFT code", "energy_above_hull_meV_per_atom": 23, "magnetic_order": "antiferromagnetic"}, "run_times": {"this_property": ["Our DFT code, r²SCAN single point with Bader charges (20 atoms, 150 k-points, spin-polarised): 2.0 min on 16 vCPUs (Intel Xeon)."]}}